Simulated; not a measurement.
{"series": "Thermal ALD on Ir(100) from Ir(CH2CHCHCH2)Cp", "what_changes": "the co-reactant", "about": "These values are gathered from the members' own records, and the series may have further members that aren't given here. A pair of members is compared in the methods that have both. The methods disagree on it if two put it in opposite orders, each by more than any stated margin, and it's otherwise too close to tell if one is within that margin. Signs are counted likewise. A percentage is null where the mean size is within the margin. Agreement between methods doesn't show that they're right.", "quantities": [{"quantity": "the lowest temperature at which the film grows, limited or not, in K", "methods_and_checks": ["Our own mean-field simulations of thermal ALD on one face of the film, every 25 °C from 50 to 650 °C, with rate constants from plane-wave DFT: rev-vdW-DF2's structures and vibrations, and each functional's single points. Doses are 10 Pa of the precursor for 2 s and 100 Pa of each co-reactant for 10 s. optB88-vdW is close kin to rev-vdW-DF2, and RPBE has no dispersion, which can give a molecule a false barrier to landing. The model has only the film's own surface and buries free carbon only where a quantity says so, so it can miss the decomposition that ends a real window. It assumes that by-products never return, so that an uphill cycle can run, that a dose of Si or B limits itself, and that just one layer of a compound film can react in a cycle, and mixes freely. It also assumes that H and a co-reactant's own species don't crowd the precursor's, though in DFT's layers they do. Many windows rest on that, so a note gives rev-vdW-DF2's value with shared crowding where it differs. Each cycle has its own list of steps, whose choice can change a carbon-bearing precursor's growth hundreds of times, and decide whether there is any. A full layer can jam, since a step's products need their whole size in it, which can give a false lack of growth. Growth can be very sensitive to those sizes: making one residue 7% smaller cut one cycle's a hundredfold, and giving fragments that differ only in H their own sizes, in place of one, moved some onsets by over 200 K, in several functionals alike. Growth counts as the film's where it's near its composition, the precursor doesn't go on depositing with its residues, and no one foreign solid stays favoured, with over one atom a nm² of its foreign elements on the face, through all the doses (in unlimited growth, the precursor's) of the last cycle, or of most of the last ones where they swing. One usually is after some dose, so a real film may be impure. Growth doesn't count as self-limited where a longer dose of the precursor, or of a co-reactant with Al or Zn, was found to raise the deposit steeply, to several layers. All four functionals put every checked deposition from a halide, a carbonyl or RuO4 too far uphill, by about half of its enthalpy's mean size, so a lack of growth, or etching, may be false even where they agree. This model missed our pass mark against published processes (70% of each outcome right, and temperatures within 50 K, better than guessing their median and 75% in order). So did an earlier version, whose cases guided its changes. It ran at its own doses, on flat faces, and is fitted to no case, but wasn't built blind to any. Growth counted, self-limited or not, at any temperature that the paper tried, unless one foreign solid stayed favoured. The figures are rev-vdW-DF2's. Its new cases are too few for a pass. Of 6 processes that grew the metal, it grew it in 3, but all of those are just old cases with one more dose. In 6 that grew an oxide or a nitride, it grew no metal, but nothing else either. For 7 precursors, its temperatures of decomposition were a mean 219 K from the published ones (42% of the absolute temperature; +162 K with its sign), or 120 K (23%; +40 K) if their carbon can become graphite, against 85 K for guessing their median. Many of the published ones are only upper bounds, and one is disputed. On the old cases, which are no test of the changes, it grew the metal in 19 of the 24 that did (RPBE in 4, and rev-vdW-DF2 in 2 if every adsorbate crowds every other), and wrongly in 3 of the 11 that didn't. It was off by 78 K (16%; +58 K) in 18 lowest reported temperatures of growth, against 47 K for guessing, and by 267 K (50%; +255 K) in 8 of decomposition, or 126 K (24%; +37 K) with graphite, against 86 K. Temperatures outside 50 to 650 °C count as those ends, and without graphite 9 of the 15 precursors didn't decompose below 650 °C. Most of the processes that grew the metal burn the ligands of Ru, Rh or Ir, and none confirms the model's growth from a chloride, or of a silicide or an aluminide. The model also missed our pass mark on published processes for Co, Cu, Ni, Pt, W and four nitrides, with no silicide or aluminide among them. They were listed beforehand, but the model was then changed after runs on closely related cycles, and a few weren't calculated. In rev-vdW-DF2 it grew the metal in 13 of 15 that did (7 if every adsorbate crowds every other, and 4 in RPBE), though two of those were only a Cu precursor's own decomposition. The count stayed at 13 until more of nitrogen's steps were added, which made it 14, but that came after these results had been seen, so the gain is no test. It grew the metal in just 2 of 12 more that had been set aside as poorer tests. It grew a conducting nitride in 2 of 10 that did, and only from 450 °C. Of 28 that gave an oxide, another nitride or nothing, it wrongly grew the conductor in 11 (4 with that crowding), and nothing in 14. With O₂ or O₃ as the only co-reactant, all 12 processes of Co, Cu, Ni and W really gave oxides, but it gave the metal in 7. It was off by a mean 122 K (23% of the absolute temperature; +89 K with its sign) in 11 lowest reported temperatures of growth, most of all on the nitrides, against 79 K for guessing their median. In 11 temperatures of decomposition, many only bounds and none on Cu or Ni, it was off by 264 K (51%; +264 K), or 135 K (26%; +84 K) with graphite, against 66 K. Those figures count as 650 °C the 2 that didn't grow below that, and the 7 that didn't decompose (1 with graphite)."], "members": [{"member": "CH3OH", "note": "None up to 923 K in rev-vdW-DF2, r²SCAN+rVV10, optB88-vdW and RPBE. The cycles already deposit from 823 K in rev-vdW-DF2 (solid C), 798 K in r²SCAN+rVV10 (solid C) and 673 K in optB88-vdW (solid C), and only the favouring of that solid keeps this from counting. How much of it would form wasn't calculated. The precursor's carbon has no sink in the model's main runs, so any that stays shuts the face, and limits the growth by assumption. A lack of deposition by the precursor alone, or a window's upper end, is therefore no sign that it's stable. In the other limit, if its carbon can also become graphite with no barrier, which may be too easy, the precursor alone first goes on depositing at 225 °C in rev-vdW-DF2. Only bare C atoms and chains become graphite, so any other fragments can jam the face, and delay that by over 100 K."}, {"member": "H2", "note": "None up to 923 K in RPBE. With shared crowding, 648 K. At 350 °C rev-vdW-DF2 favours solid C after Ir(CH2CHCHCH2)Cp, by 1.14 eV an atom. The model keeps such atoms on top, for another dose to remove, so a real film may be less pure, or that solid. The precursor's carbon has no sink in the model's main runs, so any that stays shuts the face, and limits the growth by assumption. A lack of deposition by the precursor alone, or a window's upper end, is therefore no sign that it's stable. In the other limit, if its carbon can also become graphite with no barrier, which may be too easy, the precursor alone first goes on depositing at 225 °C in rev-vdW-DF2. Only bare C atoms and chains become graphite, so any other fragments can jam the face, and delay that by over 100 K. At 250 to 275 °C in rev-vdW-DF2; 275 °C in r²SCAN+rVV10 the cycles don't settle, but swing, and their mean is given. Such swings need the model's uniform layer, and may not be real.", "rev-vdW-DF2": 548.0, "r²SCAN+rVV10": 523.0, "optB88-vdW": 523.0}, {"member": "H2O", "note": "None up to 923 K in RPBE. With shared crowding, none. At 325 °C rev-vdW-DF2 favours solid C after Ir(CH2CHCHCH2)Cp, by 0.95 eV an atom. The model keeps such atoms on top, for another dose to remove, so a real film may be less pure, or that solid. The precursor's carbon has no sink in the model's main runs, so any that stays shuts the face, and limits the growth by assumption. A lack of deposition by the precursor alone, or a window's upper end, is therefore no sign that it's stable. In the other limit, if its carbon can also become graphite with no barrier, which may be too easy, the precursor alone first goes on depositing at 225 °C in rev-vdW-DF2. Only bare C atoms and chains become graphite, so any other fragments can jam the face, and delay that by over 100 K.", "rev-vdW-DF2": 498.0, "r²SCAN+rVV10": 548.0, "optB88-vdW": 498.0}, {"member": "HCOOH", "note": "None up to 923 K in optB88-vdW and RPBE. With shared crowding, none. The cycles already deposit from 573 K in rev-vdW-DF2 (solid C), 623 K in r²SCAN+rVV10 (solid C) and 573 K in optB88-vdW (solid C), and only the favouring of that solid keeps this from counting. How much of it would form wasn't calculated. The precursor's carbon has no sink in the model's main runs, so any that stays shuts the face, and limits the growth by assumption. A lack of deposition by the precursor alone, or a window's upper end, is therefore no sign that it's stable. In the other limit, if its carbon can also become graphite with no barrier, which may be too easy, the precursor alone first goes on depositing at 225 °C in rev-vdW-DF2. Only bare C atoms and chains become graphite, so any other fragments can jam the face, and delay that by over 100 K. At 300 and 375 °C in rev-vdW-DF2; 350 °C in r²SCAN+rVV10; 300 °C in optB88-vdW the cycles don't settle, but swing, and their mean is given. Such swings need the model's uniform layer, and may not be real.", "rev-vdW-DF2": 798.0, "r²SCAN+rVV10": 898.0}, {"member": "N2H4", "note": "None up to 923 K in RPBE. With shared crowding, 698 K. At 375 °C rev-vdW-DF2 favours solid C after Ir(CH2CHCHCH2)Cp, by 1.10 eV an atom. The model keeps such atoms on top, for another dose to remove, so a real film may be less pure, or that solid. The precursor's carbon has no sink in the model's main runs, so any that stays shuts the face, and limits the growth by assumption. A lack of deposition by the precursor alone, or a window's upper end, is therefore no sign that it's stable. In the other limit, if its carbon can also become graphite with no barrier, which may be too easy, the precursor alone first goes on depositing at 225 °C in rev-vdW-DF2. Only bare C atoms and chains become graphite, so any other fragments can jam the face, and delay that by over 100 K. At 300 to 325 °C in optB88-vdW the cycles don't settle, but swing, and their mean is given. Such swings need the model's uniform layer, and may not be real.", "rev-vdW-DF2": 598.0, "r²SCAN+rVV10": 623.0, "optB88-vdW": 598.0}, {"member": "NH3", "note": "None up to 923 K in RPBE. With shared crowding, none. At 375 °C rev-vdW-DF2 favours solid C after Ir(CH2CHCHCH2)Cp, by 1.11 eV an atom. The model keeps such atoms on top, for another dose to remove, so a real film may be less pure, or that solid. The precursor's carbon has no sink in the model's main runs, so any that stays shuts the face, and limits the growth by assumption. A lack of deposition by the precursor alone, or a window's upper end, is therefore no sign that it's stable. In the other limit, if its carbon can also become graphite with no barrier, which may be too easy, the precursor alone first goes on depositing at 225 °C in rev-vdW-DF2. Only bare C atoms and chains become graphite, so any other fragments can jam the face, and delay that by over 100 K. At 325 to 350 °C in rev-vdW-DF2; 350 °C in optB88-vdW the cycles don't settle, but swing, and their mean is given. Such swings need the model's uniform layer, and may not be real.", "rev-vdW-DF2": 623.0, "r²SCAN+rVV10": 648.0, "optB88-vdW": 623.0}, {"member": "O2", "note": "None up to 923 K in RPBE. Perhaps lower in rev-vdW-DF2. With shared crowding, 548 K. The cycles already deposit from 323 K in optB88-vdW (solid IrO2), and only the favouring of that solid keeps this from counting. How much of it would form wasn't calculated. At 250 °C rev-vdW-DF2 favours solid C after Ir(CH2CHCHCH2)Cp, by 0.91 eV an atom; and IrO2 after O2, by 0.47 eV an atom. The model keeps such atoms on top, for another dose to remove, so a real film may be less pure, or that solid. Its outcome depends on steps whose tops weren't found. The precursor's carbon has no sink in the model's main runs, so any that stays shuts the face, and limits the growth by assumption. A lack of deposition by the precursor alone, or a window's upper end, is therefore no sign that it's stable. In the other limit, if its carbon can also become graphite with no barrier, which may be too easy, the precursor alone first goes on depositing at 225 °C in rev-vdW-DF2. Only bare C atoms and chains become graphite, so any other fragments can jam the face, and delay that by over 100 K. IrO2 or IrO3 leaves as fast as its vapour pressure in the model allows at 325 to 650 °C in rev-vdW-DF2; 500 to 650 °C in r²SCAN+rVV10; 350 to 650 °C in optB88-vdW. That rate is an upper bound, and the pressure can be several powers of ten off, so any etching, onset or end of growth there is unsure. At 50 °C in optB88-vdW the cycles don't settle, but swing, and their mean is given. Such swings need the model's uniform layer, and may not be real. Up to 400 °C the film is etched as IrO3 in only some functionals (400 °C in rev-vdW-DF2; 50 to 400 °C in RPBE), so that may be their error. At 50 °C that gas's vapour pressure is about 1e-21 Pa in rev-vdW-DF2, 1e-30 Pa in r²SCAN+rVV10, 1e-22 Pa in optB88-vdW and 1e2 Pa in RPBE.", "rev-vdW-DF2": 323.0, "r²SCAN+rVV10": 348.0, "optB88-vdW": 373.0}, {"member": "O2 and then H2", "note": "None up to 923 K in RPBE. Perhaps lower in rev-vdW-DF2, r²SCAN+rVV10 and optB88-vdW. With shared crowding, 373 K. At 200 °C rev-vdW-DF2 favours solid C after Ir(CH2CHCHCH2)Cp, by 0.82 eV an atom; and IrO2 after O2, by 0.51 eV an atom. The model keeps such atoms on top, for another dose to remove, so a real film may be less pure, or that solid. The precursor's carbon has no sink in the model's main runs, so any that stays shuts the face, and limits the growth by assumption. A lack of deposition by the precursor alone, or a window's upper end, is therefore no sign that it's stable. In the other limit, if its carbon can also become graphite with no barrier, which may be too easy, the precursor alone first goes on depositing at 225 °C in rev-vdW-DF2. Only bare C atoms and chains become graphite, so any other fragments can jam the face, and delay that by over 100 K. IrO2 or IrO3 leaves as fast as its vapour pressure in the model allows at 325 to 650 °C in rev-vdW-DF2; 500 to 650 °C in r²SCAN+rVV10; 350 to 650 °C in optB88-vdW. That rate is an upper bound, and the pressure can be several powers of ten off, so any etching, onset or end of growth there is unsure. Up to 400 °C the film is etched as IrO3 in only some functionals (400 °C in rev-vdW-DF2; 400 °C in optB88-vdW; 50 to 400 °C in RPBE), so that may be their error. At 50 °C that gas's vapour pressure is about 1e-21 Pa in rev-vdW-DF2, 1e-30 Pa in r²SCAN+rVV10, 1e-22 Pa in optB88-vdW and 1e2 Pa in RPBE.", "rev-vdW-DF2": 323.0, "r²SCAN+rVV10": 323.0, "optB88-vdW": 323.0}, {"member": "O3", "note": "None up to 923 K in RPBE. Perhaps lower in rev-vdW-DF2. With shared crowding, 548 K. The cycles already deposit from 323 K in optB88-vdW (solid IrO2), and only the favouring of that solid keeps this from counting. How much of it would form wasn't calculated. At 250 °C rev-vdW-DF2 favours solid C after Ir(CH2CHCHCH2)Cp, by 0.91 eV an atom; and IrO2 after O3, by 0.47 eV an atom. The model keeps such atoms on top, for another dose to remove, so a real film may be less pure, or that solid. Its outcome depends on steps whose tops weren't found. The precursor's carbon has no sink in the model's main runs, so any that stays shuts the face, and limits the growth by assumption. A lack of deposition by the precursor alone, or a window's upper end, is therefore no sign that it's stable. In the other limit, if its carbon can also become graphite with no barrier, which may be too easy, the precursor alone first goes on depositing at 225 °C in rev-vdW-DF2. Only bare C atoms and chains become graphite, so any other fragments can jam the face, and delay that by over 100 K. IrO2 or IrO3 leaves as fast as its vapour pressure in the model allows at 325 to 650 °C in rev-vdW-DF2; 500 to 650 °C in r²SCAN+rVV10; 350 to 650 °C in optB88-vdW. That rate is an upper bound, and the pressure can be several powers of ten off, so any etching, onset or end of growth there is unsure. At 50 °C in optB88-vdW the cycles don't settle, but swing, and their mean is given. Such swings need the model's uniform layer, and may not be real. Up to 400 °C the film is etched as IrO3 in only some functionals (400 °C in rev-vdW-DF2; 50 to 400 °C in RPBE), so that may be their error. At 50 °C that gas's vapour pressure is about 1e-21 Pa in rev-vdW-DF2, 1e-30 Pa in r²SCAN+rVV10, 1e-22 Pa in optB88-vdW and 1e2 Pa in RPBE.", "rev-vdW-DF2": 323.0, "r²SCAN+rVV10": 348.0, "optB88-vdW": 373.0}, {"member": "O3 and then H2", "note": "None up to 923 K in RPBE. Perhaps lower in rev-vdW-DF2, r²SCAN+rVV10 and optB88-vdW. With shared crowding, 373 K. At 200 °C rev-vdW-DF2 favours solid C after Ir(CH2CHCHCH2)Cp, by 0.81 eV an atom; and IrO2 after O3, by 0.51 eV an atom. The model keeps such atoms on top, for another dose to remove, so a real film may be less pure, or that solid. The precursor's carbon has no sink in the model's main runs, so any that stays shuts the face, and limits the growth by assumption. A lack of deposition by the precursor alone, or a window's upper end, is therefore no sign that it's stable. In the other limit, if its carbon can also become graphite with no barrier, which may be too easy, the precursor alone first goes on depositing at 225 °C in rev-vdW-DF2. Only bare C atoms and chains become graphite, so any other fragments can jam the face, and delay that by over 100 K. IrO2 or IrO3 leaves as fast as its vapour pressure in the model allows at 325 to 650 °C in rev-vdW-DF2; 500 to 650 °C in r²SCAN+rVV10; 350 to 650 °C in optB88-vdW. That rate is an upper bound, and the pressure can be several powers of ten off, so any etching, onset or end of growth there is unsure. Up to 400 °C the film is etched as IrO3 in only some functionals (400 °C in rev-vdW-DF2; 400 °C in optB88-vdW; 50 to 400 °C in RPBE), so that may be their error. At 50 °C that gas's vapour pressure is about 1e-21 Pa in rev-vdW-DF2, 1e-30 Pa in r²SCAN+rVV10, 1e-22 Pa in optB88-vdW and 1e2 Pa in RPBE.", "rev-vdW-DF2": 323.0, "r²SCAN+rVV10": 323.0, "optB88-vdW": 323.0}], "agreement": {"margin": 25.0, "all methods": {"on_each_member's_sign": {"agree": 9, "disagree": 0}, "on_each_pair's_order": {"agree": 28, "disagree": 0, "too_close_to_tell": 8}}, "r²SCAN+rVV10 against rev-vdW-DF2": {"on_each_member's_sign": {"agree": 9, "disagree": 0}, "on_each_pair's_order": {"agree": 28, "disagree": 0, "too_close_to_tell": 8}, "mean_difference": 25.0, "mean_absolute_difference_as_percent_of_the_mean_size": 6.3, "mean_absolute_difference_in_changes_between_members_as_percent_of_their_mean_size": 19.6}, "optB88-vdW against rev-vdW-DF2": {"on_each_member's_sign": {"agree": 8, "disagree": 0}, "on_each_pair's_order": {"agree": 20, "disagree": 0, "too_close_to_tell": 8}, "mean_difference": 9.38, "mean_absolute_difference_as_percent_of_the_mean_size": 3.5, "mean_absolute_difference_in_changes_between_members_as_percent_of_their_mean_size": 17.9}}}, {"quantity": "the width of the film's window of self-limited growth up to 400 °C, in K (25 for each temperature in it)", "methods_and_checks": ["Our own mean-field simulations of thermal ALD on one face of the film, every 25 °C from 50 to 650 °C, with rate constants from plane-wave DFT: rev-vdW-DF2's structures and vibrations, and each functional's single points. Doses are 10 Pa of the precursor for 2 s and 100 Pa of each co-reactant for 10 s. optB88-vdW is close kin to rev-vdW-DF2, and RPBE has no dispersion, which can give a molecule a false barrier to landing. The model has only the film's own surface and buries free carbon only where a quantity says so, so it can miss the decomposition that ends a real window. It assumes that by-products never return, so that an uphill cycle can run, that a dose of Si or B limits itself, and that just one layer of a compound film can react in a cycle, and mixes freely. It also assumes that H and a co-reactant's own species don't crowd the precursor's, though in DFT's layers they do. Many windows rest on that, so a note gives rev-vdW-DF2's value with shared crowding where it differs. Each cycle has its own list of steps, whose choice can change a carbon-bearing precursor's growth hundreds of times, and decide whether there is any. A full layer can jam, since a step's products need their whole size in it, which can give a false lack of growth. Growth can be very sensitive to those sizes: making one residue 7% smaller cut one cycle's a hundredfold, and giving fragments that differ only in H their own sizes, in place of one, moved some onsets by over 200 K, in several functionals alike. Growth counts as the film's where it's near its composition, the precursor doesn't go on depositing with its residues, and no one foreign solid stays favoured, with over one atom a nm² of its foreign elements on the face, through all the doses (in unlimited growth, the precursor's) of the last cycle, or of most of the last ones where they swing. One usually is after some dose, so a real film may be impure. Growth doesn't count as self-limited where a longer dose of the precursor, or of a co-reactant with Al or Zn, was found to raise the deposit steeply, to several layers. All four functionals put every checked deposition from a halide, a carbonyl or RuO4 too far uphill, by about half of its enthalpy's mean size, so a lack of growth, or etching, may be false even where they agree. This model missed our pass mark against published processes (70% of each outcome right, and temperatures within 50 K, better than guessing their median and 75% in order). So did an earlier version, whose cases guided its changes. It ran at its own doses, on flat faces, and is fitted to no case, but wasn't built blind to any. Growth counted, self-limited or not, at any temperature that the paper tried, unless one foreign solid stayed favoured. The figures are rev-vdW-DF2's. Its new cases are too few for a pass. Of 6 processes that grew the metal, it grew it in 3, but all of those are just old cases with one more dose. In 6 that grew an oxide or a nitride, it grew no metal, but nothing else either. For 7 precursors, its temperatures of decomposition were a mean 219 K from the published ones (42% of the absolute temperature; +162 K with its sign), or 120 K (23%; +40 K) if their carbon can become graphite, against 85 K for guessing their median. Many of the published ones are only upper bounds, and one is disputed. On the old cases, which are no test of the changes, it grew the metal in 19 of the 24 that did (RPBE in 4, and rev-vdW-DF2 in 2 if every adsorbate crowds every other), and wrongly in 3 of the 11 that didn't. It was off by 78 K (16%; +58 K) in 18 lowest reported temperatures of growth, against 47 K for guessing, and by 267 K (50%; +255 K) in 8 of decomposition, or 126 K (24%; +37 K) with graphite, against 86 K. Temperatures outside 50 to 650 °C count as those ends, and without graphite 9 of the 15 precursors didn't decompose below 650 °C. Most of the processes that grew the metal burn the ligands of Ru, Rh or Ir, and none confirms the model's growth from a chloride, or of a silicide or an aluminide. The model also missed our pass mark on published processes for Co, Cu, Ni, Pt, W and four nitrides, with no silicide or aluminide among them. They were listed beforehand, but the model was then changed after runs on closely related cycles, and a few weren't calculated. In rev-vdW-DF2 it grew the metal in 13 of 15 that did (7 if every adsorbate crowds every other, and 4 in RPBE), though two of those were only a Cu precursor's own decomposition. The count stayed at 13 until more of nitrogen's steps were added, which made it 14, but that came after these results had been seen, so the gain is no test. It grew the metal in just 2 of 12 more that had been set aside as poorer tests. It grew a conducting nitride in 2 of 10 that did, and only from 450 °C. Of 28 that gave an oxide, another nitride or nothing, it wrongly grew the conductor in 11 (4 with that crowding), and nothing in 14. With O₂ or O₃ as the only co-reactant, all 12 processes of Co, Cu, Ni and W really gave oxides, but it gave the metal in 7. It was off by a mean 122 K (23% of the absolute temperature; +89 K with its sign) in 11 lowest reported temperatures of growth, most of all on the nitrides, against 79 K for guessing their median. In 11 temperatures of decomposition, many only bounds and none on Cu or Ni, it was off by 264 K (51%; +264 K), or 135 K (26%; +84 K) with graphite, against 66 K. Those figures count as 650 °C the 2 that didn't grow below that, and the 7 that didn't decompose (1 with graphite)."], "members": [{"member": "CH3OH", "note": "The precursor's carbon has no sink in the model's main runs, so any that stays shuts the face, and limits the growth by assumption. A lack of deposition by the precursor alone, or a window's upper end, is therefore no sign that it's stable. In the other limit, if its carbon can also become graphite with no barrier, which may be too easy, the precursor alone first goes on depositing at 225 °C in rev-vdW-DF2. Only bare C atoms and chains become graphite, so any other fragments can jam the face, and delay that by over 100 K.", "rev-vdW-DF2": 0.0, "r²SCAN+rVV10": 0.0, "optB88-vdW": 0.0, "RPBE": 0.0}, {"member": "H2", "note": "With shared crowding, 50 K. The precursor's own deposition leaves 0 K of rev-vdW-DF2's window if its carbon can also become graphite with no barrier. At 350 °C rev-vdW-DF2 favours solid C after Ir(CH2CHCHCH2)Cp, by 1.14 eV an atom. The model keeps such atoms on top, for another dose to remove, so a real film may be less pure, or that solid. The precursor's carbon has no sink in the model's main runs, so any that stays shuts the face, and limits the growth by assumption. A lack of deposition by the precursor alone, or a window's upper end, is therefore no sign that it's stable. In the other limit, if its carbon can also become graphite with no barrier, which may be too easy, the precursor alone first goes on depositing at 225 °C in rev-vdW-DF2. Only bare C atoms and chains become graphite, so any other fragments can jam the face, and delay that by over 100 K. At 250 to 275 °C in rev-vdW-DF2; 275 °C in r²SCAN+rVV10 the cycles don't settle, but swing, and their mean is given. Such swings need the model's uniform layer, and may not be real.", "rev-vdW-DF2": 150.0, "r²SCAN+rVV10": 175.0, "optB88-vdW": 175.0, "RPBE": 0.0}, {"member": "H2O", "note": "With shared crowding, 0 K. The precursor's own deposition leaves 25 K of rev-vdW-DF2's window if its carbon can also become graphite with no barrier. At 325 °C rev-vdW-DF2 favours solid C after Ir(CH2CHCHCH2)Cp, by 0.95 eV an atom. The model keeps such atoms on top, for another dose to remove, so a real film may be less pure, or that solid. The precursor's carbon has no sink in the model's main runs, so any that stays shuts the face, and limits the growth by assumption. A lack of deposition by the precursor alone, or a window's upper end, is therefore no sign that it's stable. In the other limit, if its carbon can also become graphite with no barrier, which may be too easy, the precursor alone first goes on depositing at 225 °C in rev-vdW-DF2. Only bare C atoms and chains become graphite, so any other fragments can jam the face, and delay that by over 100 K.", "rev-vdW-DF2": 200.0, "r²SCAN+rVV10": 150.0, "optB88-vdW": 200.0, "RPBE": 0.0}, {"member": "HCOOH", "note": "The precursor's carbon has no sink in the model's main runs, so any that stays shuts the face, and limits the growth by assumption. A lack of deposition by the precursor alone, or a window's upper end, is therefore no sign that it's stable. In the other limit, if its carbon can also become graphite with no barrier, which may be too easy, the precursor alone first goes on depositing at 225 °C in rev-vdW-DF2. Only bare C atoms and chains become graphite, so any other fragments can jam the face, and delay that by over 100 K. At 300 and 375 °C in rev-vdW-DF2; 350 °C in r²SCAN+rVV10; 300 °C in optB88-vdW the cycles don't settle, but swing, and their mean is given. Such swings need the model's uniform layer, and may not be real.", "rev-vdW-DF2": 0.0, "r²SCAN+rVV10": 0.0, "optB88-vdW": 0.0, "RPBE": 0.0}, {"member": "N2H4", "note": "With shared crowding, 0 K. The precursor's own deposition leaves 0 K of rev-vdW-DF2's window if its carbon can also become graphite with no barrier. At 375 °C rev-vdW-DF2 favours solid C after Ir(CH2CHCHCH2)Cp, by 1.10 eV an atom. The model keeps such atoms on top, for another dose to remove, so a real film may be less pure, or that solid. The precursor's carbon has no sink in the model's main runs, so any that stays shuts the face, and limits the growth by assumption. A lack of deposition by the precursor alone, or a window's upper end, is therefore no sign that it's stable. In the other limit, if its carbon can also become graphite with no barrier, which may be too easy, the precursor alone first goes on depositing at 225 °C in rev-vdW-DF2. Only bare C atoms and chains become graphite, so any other fragments can jam the face, and delay that by over 100 K. At 300 to 325 °C in optB88-vdW the cycles don't settle, but swing, and their mean is given. Such swings need the model's uniform layer, and may not be real.", "rev-vdW-DF2": 100.0, "r²SCAN+rVV10": 75.0, "optB88-vdW": 100.0, "RPBE": 0.0}, {"member": "NH3", "note": "With shared crowding, 0 K. The precursor's own deposition leaves 0 K of rev-vdW-DF2's window if its carbon can also become graphite with no barrier. At 375 °C rev-vdW-DF2 favours solid C after Ir(CH2CHCHCH2)Cp, by 1.11 eV an atom. The model keeps such atoms on top, for another dose to remove, so a real film may be less pure, or that solid. The precursor's carbon has no sink in the model's main runs, so any that stays shuts the face, and limits the growth by assumption. A lack of deposition by the precursor alone, or a window's upper end, is therefore no sign that it's stable. In the other limit, if its carbon can also become graphite with no barrier, which may be too easy, the precursor alone first goes on depositing at 225 °C in rev-vdW-DF2. Only bare C atoms and chains become graphite, so any other fragments can jam the face, and delay that by over 100 K. At 325 to 350 °C in rev-vdW-DF2; 350 °C in optB88-vdW the cycles don't settle, but swing, and their mean is given. Such swings need the model's uniform layer, and may not be real.", "rev-vdW-DF2": 75.0, "r²SCAN+rVV10": 50.0, "optB88-vdW": 75.0, "RPBE": 0.0}, {"member": "O2", "note": "With shared crowding, 125 K. The precursor's own deposition leaves 175 K of rev-vdW-DF2's window if its carbon can also become graphite with no barrier. At 250 °C rev-vdW-DF2 favours solid C after Ir(CH2CHCHCH2)Cp, by 0.91 eV an atom; and IrO2 after O2, by 0.47 eV an atom. The model keeps such atoms on top, for another dose to remove, so a real film may be less pure, or that solid. Its outcome depends on steps whose tops weren't found. The precursor's carbon has no sink in the model's main runs, so any that stays shuts the face, and limits the growth by assumption. A lack of deposition by the precursor alone, or a window's upper end, is therefore no sign that it's stable. In the other limit, if its carbon can also become graphite with no barrier, which may be too easy, the precursor alone first goes on depositing at 225 °C in rev-vdW-DF2. Only bare C atoms and chains become graphite, so any other fragments can jam the face, and delay that by over 100 K. IrO2 or IrO3 leaves as fast as its vapour pressure in the model allows at 325 to 650 °C in rev-vdW-DF2; 500 to 650 °C in r²SCAN+rVV10; 350 to 650 °C in optB88-vdW. That rate is an upper bound, and the pressure can be several powers of ten off, so any etching, onset or end of growth there is unsure. At 50 °C in optB88-vdW the cycles don't settle, but swing, and their mean is given. Such swings need the model's uniform layer, and may not be real. Up to 400 °C the film is etched as IrO3 in only some functionals (400 °C in rev-vdW-DF2; 50 to 400 °C in RPBE), so that may be their error. At 50 °C that gas's vapour pressure is about 1e-21 Pa in rev-vdW-DF2, 1e-30 Pa in r²SCAN+rVV10, 1e-22 Pa in optB88-vdW and 1e2 Pa in RPBE.", "rev-vdW-DF2": 300.0, "r²SCAN+rVV10": 275.0, "optB88-vdW": 300.0, "RPBE": 0.0}, {"member": "O2 and then H2", "note": "With shared crowding, 250 K. The precursor's own deposition leaves 225 K of rev-vdW-DF2's window if its carbon can also become graphite with no barrier. At 200 °C rev-vdW-DF2 favours solid C after Ir(CH2CHCHCH2)Cp, by 0.82 eV an atom; and IrO2 after O2, by 0.51 eV an atom. The model keeps such atoms on top, for another dose to remove, so a real film may be less pure, or that solid. The precursor's carbon has no sink in the model's main runs, so any that stays shuts the face, and limits the growth by assumption. A lack of deposition by the precursor alone, or a window's upper end, is therefore no sign that it's stable. In the other limit, if its carbon can also become graphite with no barrier, which may be too easy, the precursor alone first goes on depositing at 225 °C in rev-vdW-DF2. Only bare C atoms and chains become graphite, so any other fragments can jam the face, and delay that by over 100 K. IrO2 or IrO3 leaves as fast as its vapour pressure in the model allows at 325 to 650 °C in rev-vdW-DF2; 500 to 650 °C in r²SCAN+rVV10; 350 to 650 °C in optB88-vdW. That rate is an upper bound, and the pressure can be several powers of ten off, so any etching, onset or end of growth there is unsure. Up to 400 °C the film is etched as IrO3 in only some functionals (400 °C in rev-vdW-DF2; 400 °C in optB88-vdW; 50 to 400 °C in RPBE), so that may be their error. At 50 °C that gas's vapour pressure is about 1e-21 Pa in rev-vdW-DF2, 1e-30 Pa in r²SCAN+rVV10, 1e-22 Pa in optB88-vdW and 1e2 Pa in RPBE.", "rev-vdW-DF2": 325.0, "r²SCAN+rVV10": 375.0, "optB88-vdW": 350.0, "RPBE": 0.0}, {"member": "O3", "note": "With shared crowding, 125 K. The precursor's own deposition leaves 175 K of rev-vdW-DF2's window if its carbon can also become graphite with no barrier. At 250 °C rev-vdW-DF2 favours solid C after Ir(CH2CHCHCH2)Cp, by 0.91 eV an atom; and IrO2 after O3, by 0.47 eV an atom. The model keeps such atoms on top, for another dose to remove, so a real film may be less pure, or that solid. Its outcome depends on steps whose tops weren't found. The precursor's carbon has no sink in the model's main runs, so any that stays shuts the face, and limits the growth by assumption. A lack of deposition by the precursor alone, or a window's upper end, is therefore no sign that it's stable. In the other limit, if its carbon can also become graphite with no barrier, which may be too easy, the precursor alone first goes on depositing at 225 °C in rev-vdW-DF2. Only bare C atoms and chains become graphite, so any other fragments can jam the face, and delay that by over 100 K. IrO2 or IrO3 leaves as fast as its vapour pressure in the model allows at 325 to 650 °C in rev-vdW-DF2; 500 to 650 °C in r²SCAN+rVV10; 350 to 650 °C in optB88-vdW. That rate is an upper bound, and the pressure can be several powers of ten off, so any etching, onset or end of growth there is unsure. At 50 °C in optB88-vdW the cycles don't settle, but swing, and their mean is given. Such swings need the model's uniform layer, and may not be real. Up to 400 °C the film is etched as IrO3 in only some functionals (400 °C in rev-vdW-DF2; 50 to 400 °C in RPBE), so that may be their error. At 50 °C that gas's vapour pressure is about 1e-21 Pa in rev-vdW-DF2, 1e-30 Pa in r²SCAN+rVV10, 1e-22 Pa in optB88-vdW and 1e2 Pa in RPBE.", "rev-vdW-DF2": 300.0, "r²SCAN+rVV10": 275.0, "optB88-vdW": 300.0, "RPBE": 0.0}, {"member": "O3 and then H2", "note": "With shared crowding, 250 K. The precursor's own deposition leaves 225 K of rev-vdW-DF2's window if its carbon can also become graphite with no barrier. At 200 °C rev-vdW-DF2 favours solid C after Ir(CH2CHCHCH2)Cp, by 0.81 eV an atom; and IrO2 after O3, by 0.51 eV an atom. The model keeps such atoms on top, for another dose to remove, so a real film may be less pure, or that solid. The precursor's carbon has no sink in the model's main runs, so any that stays shuts the face, and limits the growth by assumption. A lack of deposition by the precursor alone, or a window's upper end, is therefore no sign that it's stable. In the other limit, if its carbon can also become graphite with no barrier, which may be too easy, the precursor alone first goes on depositing at 225 °C in rev-vdW-DF2. Only bare C atoms and chains become graphite, so any other fragments can jam the face, and delay that by over 100 K. IrO2 or IrO3 leaves as fast as its vapour pressure in the model allows at 325 to 650 °C in rev-vdW-DF2; 500 to 650 °C in r²SCAN+rVV10; 350 to 650 °C in optB88-vdW. That rate is an upper bound, and the pressure can be several powers of ten off, so any etching, onset or end of growth there is unsure. Up to 400 °C the film is etched as IrO3 in only some functionals (400 °C in rev-vdW-DF2; 400 °C in optB88-vdW; 50 to 400 °C in RPBE), so that may be their error. At 50 °C that gas's vapour pressure is about 1e-21 Pa in rev-vdW-DF2, 1e-30 Pa in r²SCAN+rVV10, 1e-22 Pa in optB88-vdW and 1e2 Pa in RPBE.", "rev-vdW-DF2": 325.0, "r²SCAN+rVV10": 375.0, "optB88-vdW": 350.0, "RPBE": 0.0}], "agreement": {"margin": 25.0, "all methods but RPBE": {"on_each_member's_sign": {"agree": 8, "disagree": 0, "too_close_to_tell": 2}, "on_each_pair's_order": {"agree": 36, "disagree": 0, "too_close_to_tell": 9}}, "all methods": {"on_each_member's_sign": {"agree": 0, "disagree": 0, "too_close_to_tell": 10}, "on_each_pair's_order": {"agree": 0, "disagree": 0, "too_close_to_tell": 45}}, "r²SCAN+rVV10 against rev-vdW-DF2": {"on_each_member's_sign": {"agree": 8, "disagree": 0, "too_close_to_tell": 2}, "on_each_pair's_order": {"agree": 36, "disagree": 0, "too_close_to_tell": 9}, "mean_difference": -2.5, "mean_absolute_difference_as_percent_of_the_mean_size": 15.5, "mean_absolute_difference_in_changes_between_members_as_percent_of_their_mean_size": 25.4}, "optB88-vdW against rev-vdW-DF2": {"on_each_member's_sign": {"agree": 8, "disagree": 0, "too_close_to_tell": 2}, "on_each_pair's_order": {"agree": 36, "disagree": 0, "too_close_to_tell": 9}, "mean_difference": 7.5, "mean_absolute_difference_as_percent_of_the_mean_size": 4.2, "mean_absolute_difference_in_changes_between_members_as_percent_of_their_mean_size": 7.5}, "RPBE against rev-vdW-DF2": {"on_each_member's_sign": {"agree": 0, "disagree": 0, "too_close_to_tell": 10}, "on_each_pair's_order": {"agree": 0, "disagree": 0, "too_close_to_tell": 45}, "mean_difference": -178.0, "mean_absolute_difference_as_percent_of_the_mean_size": 100.0, "mean_absolute_difference_in_changes_between_members_as_percent_of_their_mean_size": 100.0}}}]}